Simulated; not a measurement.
{"property": "how strain changes a point defect's energies", "host": "hexagonal La2O3", "formula": "La2O3", "defect": "Ge on a site of La paired with an interstitial H", "symbol": "Ge_La–H_i", "method": "Plane-wave PAW DFT, in a supercell of 120 sites with one k-point away from Γ, Gaussian smearing of 0.01 eV and no symmetry, at 0 K and without vibrations, dispersion or spin–orbit coupling. Each charge starts from its own lowest site, structure and spin, which a search of many sites, rebonded shapes and random moves had found in r²SCAN and HSE06, without strain and with an older build. HSE06 relaxed the atoms to 0.005 eV/Å without strain, and to 0.01 at each strain of the series. DD-r²SCAN and r²SCAN each moved the atoms again, without strain. Each method has its own lattice and elastic constants, and its cutoff's middle is 510 eV in HSE06, 570 eV in DD-r²SCAN and 570 eV in r²SCAN. DD-r²SCAN is a dielectric-dependent global hybrid on r²SCAN, whose 22.5% of exact exchange is the inverse of r²SCAN's optical permittivity. Each relaxed cell was searched for lower electronic states. A strained one starts from the unstrained structure and magnetic order, so another form may come lower under strain. Dipoles come from the stress less the perfect supercell's, averaged over the defect's own symmetry. Charged formation energies have Kumagai and Oba's correction, with r²SCAN's static permittivity and its slope in the strain. Their dipoles take the band edge's own slope, in place of the program's estimated offset.", "known_error": "Against measurements, and as a share of their mean size, HSE06 missed the volumes of 12 dopants in Si, Ge, GaAs and diamond by 20% on average, the pressure shifts of 16 levels in Si, Ge, GaAs and InP by 19%, and the traceless dipoles of 6 defects in Si and diamond by 26%, with every clear sign right. Most of those levels' shifts are largely the band's own. No other host was checked, and so no oxide or nitride.", "definitions": "Strain and stress are positive in tension. The conventional cell's a lies along x and its b in the plane of x and y, and tensors are listed as xx, yy, zz, yz, xz and xy. The elastic dipole is minus the formation energy's slope in the strain, with the atoms' chemical potentials fixed. The relaxation volume is that energy's slope in the pressure, where 1 Å³ is 6.24 meV/GPa. It's the crystal's change of volume at a fixed number of sites. An atom's listed neighbours are only its nearest, and may leave out bonds that are over about a tenth longer. A charged defect's values depend on where its electrons go, and have the Fermi level tied to the valence band's top unless they name the conduction band. Where a strain splits either edge, dipoles and slopes take its mean, while the series takes the highest valence state and the lowest conduction one. In this host two valleys of the valence band's top are nearly level, so its slope is a blend of theirs. Under biaxial strain the crystal is a film on the named plane with a free face, and under uniaxial stress a bar along the named direction with free sides, both by linear elasticity. Slopes are for the printed orientation under each equivalent plane or direction. The series takes at each sign the one that lowers the energy most, as if the defect could turn. The values hold only for the printed form and its copies under the host's symmetry. Any form on an unlike site or along an unlike bond wasn't strained, though it can lie close in energy and have slopes of the other sign.", "notes": ["By the search it can also take the charge -3, -2 and 0, at which it wasn't strained."], "host_crystal": {"space_group": "P-3m1", "a_b_c_Å": {"HSE06": [3.919, 3.919, 6.139], "DD-r²SCAN": [3.923, 3.923, 6.111], "r²SCAN": [3.935, 3.935, 6.127]}, "volume_per_atom_Å3": {"HSE06": 16.33, "DD-r²SCAN": 16.29, "r²SCAN": 16.43}, "bulk_modulus_GPa": {"HSE06": 117, "DD-r²SCAN": 121, "r²SCAN": 116}, "elastic_constants_in_HSE06_GPa": {"C11": 215, "C12": 127, "C13": 83, "C14": 35, "C24": -35, "C33": 138, "C44": 63, "C56": 35, "C66": 44}, "band_gap_eV": {"HSE06": 5.28, "DD-r²SCAN": 6.05, "r²SCAN": 4.23}, "gap_under_pressure_meV_per_GPa": {"HSE06": 5.2, "DD-r²SCAN": 3.0, "r²SCAN": 1.8}, "dipole_to_add_per_unit_charge_for_the_conduction_band_in_HSE06_eV": [3.6, 3.6, -1.3, 0.0, 0.0, 0.0]}, "states": [{"charge": 2, "net_spin_μB": 0, "structure_in_HSE06": {"point_group_within_0.1_Å": "1", "in_words": "One Ge has 4 O at 1.76 to 1.79 Å, and lies 0.76 Å from a site of La, which in the perfect crystal has 7 neighbours at a mean 2.53 Å. One H lies between the sites, with 1 O at 0.97 Å. The host's other largest moves are O by 0.76 Å, O by 0.54 Å, O by 0.52 Å and O by 0.40 Å.", "nearest_atoms_Å": ["Ge 0.11 0.90 0.85", "H -0.11 -0.90 -0.86", "O 0.13 -1.57 -1.52", "O 0.10 2.63 0.59", "O -1.28 -0.05 0.33", "O 1.61 0.00 0.60", "O 0.02 0.85 2.64", "O -2.22 2.19 -1.54"]}, "Bader_charges_and_volumes_in_HSE06": "Ge +2.44 e and 8.3 Å³; H +0.58 e and 1.7 Å³; the perfect host's La +2.13 e and 18.6 Å³; the perfect host's O -1.42 e and 14.8 Å³", "elastic_dipole_eV": {"HSE06": [-3.0, -5.2, 8.5, -1.9, 0.2, 0.2], "DD-r²SCAN": [-4.6, -6.7, 7.8, -1.8, 0.2, 0.2], "r²SCAN": [-4.9, -6.9, 8.6, -1.7, 0.3, 0.2]}, "relaxation_volume_Å3": {"HSE06": 5.0, "DD-r²SCAN": 3.8, "r²SCAN": 4.6}, "relaxation_volume_with_the_Fermi_level_at_the_conduction_band_Å3": {"HSE06": 6.7, "DD-r²SCAN": 4.8, "r²SCAN": 5.1}, "slopes_of_the_formation_energy": {"meV_per_%_of_biaxial_strain": {"(0 0 1)": {"HSE06": 185, "DD-r²SCAN": 211, "r²SCAN": 228}}, "meV_per_%_of_strain_under_uniaxial_stress": {"[1 0 0]": {"HSE06": -5, "DD-r²SCAN": 9, "r²SCAN": 14}, "[1 1 0]": {"HSE06": 48, "DD-r²SCAN": 55, "r²SCAN": 57}, "[0 1 0]": {"HSE06": 51, "DD-r²SCAN": 58, "r²SCAN": 60}}}}], "agreement_of_the_methods": "Each of the defect's volumes and slopes has 3 methods. Of the 6 that aren't close to zero, they differ on the sign of 1 (the uniaxial slope for the charge +2 on [1 0 0]), and their range is a median 21% of the largest size.", "series_in_HSE06": {"hydrostatic_pressure": {"volume_change_%": [-1.5, 0.0, 1.5], "pressure_GPa": [1.81, 0.0, -1.7], "band_gap_eV": [5.284, 5.28, 5.272], "charge_+2": {"change_in_formation_energy_meV": [55, 0, -68], "the_same_at_the_conduction_band_meV": [64, 0, -83], "mean_distance_from_Ge_to_its_4_nearest_O_Å": [1.765, 1.768, 1.77], "mean_distance_from_H_to_its_1_nearest_O_Å": [0.971, 0.971, 0.972]}}, "biaxial_strain_on_(0 0 1)": {"strain_%": [-2.0, -1.0, 0.0, 1.0, 2.0], "stress_GPa": [-5.24, -2.52, 0.0, 2.3, 4.39], "volume_change_per_unit_strain": 0.79, "band_gap_eV": [5.377, 5.353, 5.28, 5.163, 5.05], "rise_of_the_valence_top_beyond_its_mean_slope_meV": [62, 15, 0, 29, 56], "charge_+2": {"change_in_formation_energy_meV": [-338, -178, 0, 215, 370], "the_same_at_the_conduction_band_meV": [-144, -31, 0, -18, -90], "mean_distance_from_Ge_to_its_4_nearest_O_Å": [1.758, 1.763, 1.768, 1.771, 1.775], "mean_distance_from_H_to_its_1_nearest_O_Å": [0.972, 0.972, 0.971, 0.97, 0.969]}}, "uniaxial_stress_along_[1 0 0]_unless_another_is_named": {"strain_%": [-1.0, 0.0, 1.0], "stress_GPa": [-0.83, 0.0, 0.81], "volume_change_per_unit_strain": 0.13, "band_gap_eV": [5.257, 5.28, 5.249], "rise_of_the_valence_top_beyond_its_mean_slope_meV": [35, 0, 14], "charge_+2": {"direction": ["[0 1 0]", null, "[1 0 0]"], "change_in_formation_energy_meV": [19, 0, 19], "the_same_at_the_conduction_band_meV": [-27, 0, -42], "mean_distance_from_Ge_to_its_4_nearest_O_Å": [1.766, 1.768, 1.768], "mean_distance_from_H_to_its_1_nearest_O_Å": [0.972, 0.971, 0.971]}}}, "run_times": ["HSE06 relaxation and search for lower states of the perfect supercell, in the DFT code (120 atoms): 48 s on one H200.", "HSE06 relaxation and search for lower states, in the DFT code (121 atoms): 34 s on one H100.", "HSE06 relaxations and searches for lower states under strain of the perfect supercell, in the DFT code, 4 runs (120 atoms): 47 to 87 s each on one H200.", "HSE06 relaxations and searches for lower states under strain, in the DFT code (121 atoms): 217 s on one H100.", "DD-r²SCAN relaxation and search for lower states of the perfect supercell, in the DFT code (120 atoms): 39 s on one H200.", "DD-r²SCAN relaxation and search for lower states, in the DFT code (121 atoms): 43 s on one H100.", "r²SCAN relaxation and search for lower states of the perfect supercell, in the DFT code (120 atoms): 177 s on 8 vCPUs (AMD EPYC).", "r²SCAN relaxation and search for lower states, in the DFT code (121 atoms): 243 s on 8 vCPUs (Intel Xeon)."]}